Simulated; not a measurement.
{"series": "Al clusters on β-Si₃N₄(10-10) with 4.5 NH₂ and 4.5 NH per nm²", "what_changes": "the number of atoms", "about": "These values are gathered from the members' own records, and the series may have further members that aren't given here. A pair of members is compared in the methods that have both. The methods disagree on it if two put it in opposite orders, each by more than any stated margin, and it's otherwise too close to tell if one is within that margin. Signs are counted likewise. A percentage is null where the mean size is within the margin. Agreement between methods doesn't show that they're right.", "quantities": [{"quantity": "heaped less flat, for the whole cluster (positive if flat is lower), in eV", "methods_and_checks": ["Slab DFT in our DFT code, on the lowest flat and heaped clusters that a search with learned potentials and DFT found. Each semilocal method relaxed those, and any hybrid's or VASP's values are single points. A positive binding is a gain. One that breaks or much stretches a bond of the slab counts as reacted, and is used only where no other was found, or where most clusters react. A cluster is heaped if an atom sits on top of others, or stands over 1.2 Å above one and clearly further from the slab, so an upright one counts. Any other is called flat, and can be tilted, puckered or even three-dimensional. Either may be a saddle. This method missed our own marks against measurements. In r²SCAN+rVV10, dimers' binding on metals had a median error of 47% (0.09 eV; always guessing the measured median gives 34%), too strong in 6 of 14, with the right sign in 10 of 11 changes over 0.1 eV. Lone atoms' binding, nearly all on metals, had a median error of 26% (0.53 eV; always guessing the measured median gives 15%), too strong in 21 of 26, with the right sign in 48 of 62 changes over 0.1 eV. Whether the flat cluster of six is the lower gave the observed wetting in 50 of 59 pairs, and wrongly said 'wets' in 9 and 'does not wet' in 0, while guessing that metals alone are wetted gets 50. No nitride, silica or passivated face was among these. The search can miss a form's lowest cluster, and the slab, its mesh or a sheet's cell can be too small. A search of twice the effort from another seed, on 25 random pairs whose surface mostly stays intact, ended over 0.1 eV lower for 8 of 129 structures and as much higher for 1 (by at most 1.2 eV, or 11% of that one's binding against free atoms). It found 6 forms that the first hadn't, and missed 3. With a denser mesh (and a metal one layer thicker) or a wider sheet, the binding per atom of 12 clusters of four against free atoms moved by at most 0.09 eV (2%). Heaped less flat moved by at most 0.11 eV (10% of its mean size), but for one case whose new search missed the lowest heap, by 2.0 eV."], "members": [{"member": "2 atoms", "note": "Its heaped form reaches 1.5 Å deeper than the flat one, into the surface or a hollow of it, and so isn't a mound on top. Its own record lists doubts.", "r²SCAN+rVV10": 0.31, "PBEsol": 0.15, "rev-vdW-DF2": 0.21, "HSE06+D3(BJ)": 0.26}, {"member": "3 atoms", "note": "Its flat form's atoms differ in height by 0.9 Å, so that form isn't a level layer. Its heaped form reaches 1.4 Å deeper than the flat one, into the surface or a hollow of it, and so isn't a mound on top. Its own record lists doubts.", "r²SCAN+rVV10": 0.17, "PBEsol": 0.09, "rev-vdW-DF2": 0.14}, {"member": "4 atoms", "note": "Its own record lists doubts.", "r²SCAN+rVV10": 0.5, "PBEsol": 0.37, "rev-vdW-DF2": 0.56, "HSE06+D3(BJ)": 0.53}, {"member": "5 atoms", "note": "Its flat form's atoms differ in height by 1.2 Å, so that form isn't a level layer. Its own record lists doubts.", "r²SCAN+rVV10": -0.31, "PBEsol": -0.36, "rev-vdW-DF2": -0.44}, {"member": "6 atoms", "note": "Its flat form's atoms differ in height by 1.0 Å, so that form isn't a level layer. Its own record lists doubts.", "r²SCAN+rVV10": -0.87, "HSE06+D3(BJ)": -0.77}], "agreement": {"margin": 0.05, "all methods": {"on_each_member's_sign": {"agree": 5, "disagree": 0}, "on_each_pair's_order": {"agree": 8, "disagree": 0}}, "PBEsol against r²SCAN+rVV10": {"on_each_member's_sign": {"agree": 4, "disagree": 0}, "on_each_pair's_order": {"agree": 6, "disagree": 0}, "mean_difference": -0.105, "mean_absolute_difference_as_percent_of_the_mean_size": 32.6, "mean_absolute_difference_in_changes_between_members_as_percent_of_their_mean_size": 14.8}, "rev-vdW-DF2 against r²SCAN+rVV10": {"on_each_member's_sign": {"agree": 4, "disagree": 0}, "on_each_pair's_order": {"agree": 6, "disagree": 0}, "mean_difference": -0.05, "mean_absolute_difference_as_percent_of_the_mean_size": 24.8, "mean_absolute_difference_in_changes_between_members_as_percent_of_their_mean_size": 24.9}, "HSE06+D3(BJ) against r²SCAN+rVV10": {"on_each_member's_sign": {"agree": 3, "disagree": 0}, "on_each_pair's_order": {"agree": 3, "disagree": 0}, "mean_difference": 0.0267, "mean_absolute_difference_as_percent_of_the_mean_size": 10.7, "mean_absolute_difference_in_changes_between_members_as_percent_of_their_mean_size": 10.9}}}, {"quantity": "binding of the last atom, against a lone adatom, in eV", "methods_and_checks": ["Slab DFT in our DFT code, on the lowest flat and heaped clusters that a search with learned potentials and DFT found. Each semilocal method relaxed those, and any hybrid's or VASP's values are single points. A positive binding is a gain. One that breaks or much stretches a bond of the slab counts as reacted, and is used only where no other was found, or where most clusters react. A cluster is heaped if an atom sits on top of others, or stands over 1.2 Å above one and clearly further from the slab, so an upright one counts. Any other is called flat, and can be tilted, puckered or even three-dimensional. Either may be a saddle. This method missed our own marks against measurements. In r²SCAN+rVV10, dimers' binding on metals had a median error of 47% (0.09 eV; always guessing the measured median gives 34%), too strong in 6 of 14, with the right sign in 10 of 11 changes over 0.1 eV. Lone atoms' binding, nearly all on metals, had a median error of 26% (0.53 eV; always guessing the measured median gives 15%), too strong in 21 of 26, with the right sign in 48 of 62 changes over 0.1 eV. Whether the flat cluster of six is the lower gave the observed wetting in 50 of 59 pairs, and wrongly said 'wets' in 9 and 'does not wet' in 0, while guessing that metals alone are wetted gets 50. No nitride, silica or passivated face was among these. The search can miss a form's lowest cluster, and the slab, its mesh or a sheet's cell can be too small. A search of twice the effort from another seed, on 25 random pairs whose surface mostly stays intact, ended over 0.1 eV lower for 8 of 129 structures and as much higher for 1 (by at most 1.2 eV, or 11% of that one's binding against free atoms). It found 6 forms that the first hadn't, and missed 3. With a denser mesh (and a metal one layer thicker) or a wider sheet, the binding per atom of 12 clusters of four against free atoms moved by at most 0.09 eV (2%). Heaped less flat moved by at most 0.11 eV (10% of its mean size), but for one case whose new search missed the lowest heap, by 2.0 eV."], "members": [{"member": "2 atoms", "note": "Its heaped form reaches 1.5 Å deeper than the flat one, into the surface or a hollow of it, and so isn't a mound on top. Its own record lists doubts.", "r²SCAN+rVV10": 1.07, "PBEsol": 1.05, "rev-vdW-DF2": 0.85, "HSE06+D3(BJ)": 1.04}, {"member": "3 atoms", "note": "Its flat form's atoms differ in height by 0.9 Å, so that form isn't a level layer. Its heaped form reaches 1.4 Å deeper than the flat one, into the surface or a hollow of it, and so isn't a mound on top. Its own record lists doubts.", "r²SCAN+rVV10": 1.82, "PBEsol": 1.9, "rev-vdW-DF2": 1.69}, {"member": "4 atoms", "note": "Its own record lists doubts.", "r²SCAN+rVV10": 1.65, "PBEsol": 1.86, "rev-vdW-DF2": 1.59}, {"member": "5 atoms", "note": "Its flat form's atoms differ in height by 1.2 Å, so that form isn't a level layer. Its own record lists doubts.", "r²SCAN+rVV10": 1.17, "PBEsol": 1.17, "rev-vdW-DF2": 0.93}, {"member": "6 atoms", "note": "Its flat form's atoms differ in height by 1.0 Å, so that form isn't a level layer. Its own record lists doubts.", "r²SCAN+rVV10": 1.8, "PBEsol": 2.02, "rev-vdW-DF2": 1.58}], "agreement": {"margin": 0.05, "all methods": {"on_each_member's_sign": {"agree": 5, "disagree": 0}, "on_each_pair's_order": {"agree": 7, "disagree": 1, "too_close_to_tell": 2}}, "PBEsol against r²SCAN+rVV10": {"on_each_member's_sign": {"agree": 5, "disagree": 0}, "on_each_pair's_order": {"agree": 8, "disagree": 0, "too_close_to_tell": 2}, "mean_difference": 0.098, "mean_absolute_difference_as_percent_of_the_mean_size": 7.1, "mean_absolute_difference_in_changes_between_members_as_percent_of_their_mean_size": 32.4}, "rev-vdW-DF2 against r²SCAN+rVV10": {"on_each_member's_sign": {"agree": 5, "disagree": 0}, "on_each_pair's_order": {"agree": 8, "disagree": 0, "too_close_to_tell": 2}, "mean_difference": -0.174, "mean_absolute_difference_as_percent_of_the_mean_size": 11.6, "mean_absolute_difference_in_changes_between_members_as_percent_of_their_mean_size": 21.1}}}, {"quantity": "energy per atom over the bulk metal, in eV", "methods_and_checks": ["Slab DFT in our DFT code, on the lowest flat and heaped clusters that a search with learned potentials and DFT found. Each semilocal method relaxed those, and any hybrid's or VASP's values are single points. A positive binding is a gain. One that breaks or much stretches a bond of the slab counts as reacted, and is used only where no other was found, or where most clusters react. A cluster is heaped if an atom sits on top of others, or stands over 1.2 Å above one and clearly further from the slab, so an upright one counts. Any other is called flat, and can be tilted, puckered or even three-dimensional. Either may be a saddle. This method missed our own marks against measurements. In r²SCAN+rVV10, dimers' binding on metals had a median error of 47% (0.09 eV; always guessing the measured median gives 34%), too strong in 6 of 14, with the right sign in 10 of 11 changes over 0.1 eV. Lone atoms' binding, nearly all on metals, had a median error of 26% (0.53 eV; always guessing the measured median gives 15%), too strong in 21 of 26, with the right sign in 48 of 62 changes over 0.1 eV. Whether the flat cluster of six is the lower gave the observed wetting in 50 of 59 pairs, and wrongly said 'wets' in 9 and 'does not wet' in 0, while guessing that metals alone are wetted gets 50. No nitride, silica or passivated face was among these. The search can miss a form's lowest cluster, and the slab, its mesh or a sheet's cell can be too small. A search of twice the effort from another seed, on 25 random pairs whose surface mostly stays intact, ended over 0.1 eV lower for 8 of 129 structures and as much higher for 1 (by at most 1.2 eV, or 11% of that one's binding against free atoms). It found 6 forms that the first hadn't, and missed 3. With a denser mesh (and a metal one layer thicker) or a wider sheet, the binding per atom of 12 clusters of four against free atoms moved by at most 0.09 eV (2%). Heaped less flat moved by at most 0.11 eV (10% of its mean size), but for one case whose new search missed the lowest heap, by 2.0 eV."], "members": [{"member": "2 atoms", "note": "Its heaped form reaches 1.5 Å deeper than the flat one, into the surface or a hollow of it, and so isn't a mound on top. Its own record lists doubts.", "r²SCAN+rVV10": 1.91, "PBEsol": 2.01, "rev-vdW-DF2": 1.72}, {"member": "3 atoms", "note": "Its flat form's atoms differ in height by 0.9 Å, so that form isn't a level layer. Its heaped form reaches 1.4 Å deeper than the flat one, into the surface or a hollow of it, and so isn't a mound on top. Its own record lists doubts.", "r²SCAN+rVV10": 1.48, "PBEsol": 1.55, "rev-vdW-DF2": 1.3}, {"member": "4 atoms", "note": "Its own record lists doubts.", "r²SCAN+rVV10": 1.31, "PBEsol": 1.33, "rev-vdW-DF2": 1.11}, {"member": "5 atoms", "note": "Its flat form's atoms differ in height by 1.2 Å, so that form isn't a level layer. Its own record lists doubts.", "r²SCAN+rVV10": 1.3, "PBEsol": 1.34, "rev-vdW-DF2": 1.13}, {"member": "6 atoms", "note": "Its flat form's atoms differ in height by 1.0 Å, so that form isn't a level layer. Its own record lists doubts.", "r²SCAN+rVV10": 1.19, "PBEsol": 1.2, "rev-vdW-DF2": 1.04}], "agreement": {"margin": 0.04, "all methods": {"on_each_member's_sign": {"agree": 5, "disagree": 0}, "on_each_pair's_order": {"agree": 9, "disagree": 0, "too_close_to_tell": 1}}, "PBEsol against r²SCAN+rVV10": {"on_each_member's_sign": {"agree": 5, "disagree": 0}, "on_each_pair's_order": {"agree": 9, "disagree": 0, "too_close_to_tell": 1}, "mean_difference": 0.048, "mean_absolute_difference_as_percent_of_the_mean_size": 3.3, "mean_absolute_difference_in_changes_between_members_as_percent_of_their_mean_size": 14.2}, "rev-vdW-DF2 against r²SCAN+rVV10": {"on_each_member's_sign": {"agree": 5, "disagree": 0}, "on_each_pair's_order": {"agree": 9, "disagree": 0, "too_close_to_tell": 1}, "mean_difference": -0.178, "mean_absolute_difference_as_percent_of_the_mean_size": 12.4, "mean_absolute_difference_in_changes_between_members_as_percent_of_their_mean_size": 7.4}}}]}